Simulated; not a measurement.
{"formula": "KLiZn2O3", "space_group": "P4_2/mnm", "property": "effective masses", "method": {"name": "r²SCAN without spin–orbit coupling or phonons, as the bare bands' conductivity masses, averaged over each edge's carriers at 300 K", "program": "The DFT code and BoltzTraP2 26.3.1", "known_error": "We have no test on bands as narrow as its holes', whose masses depend strongly on the functional, and whose real carriers often hop as small polarons, while in our tests the electrons' masses of 12 semiconductors were 8% off HSE06's."}, "notes": ["A carrier's mass is the harmonic mean over directions.", "The distance to the next band is the least at one k-point, among the states within 0.1 eV of the edge.", "The remaining notes are on the crystal's structure and ground state.", "The gap of an oxide of Zn, Cd, In or tetravalent Sn in r²SCAN is often half the real one."], "structure": {"cell": {"a": 10.176, "c": 3.368}, "sites": [["K", "4f", 0.1079, 0.1079, 0], ["Li", "4g", 0.1988, 0.8012, 0], ["Zn", "8i", 0.1745, 0.4277, 0], ["O", "4f", 0.3654, 0.3654, 0], ["O", "8i", 0.1583, 0.6163, 0]], "relaxed_in": "r²SCAN", "starting_structure": "a guess, made by putting other elements into another crystal's structure, and relaxing or resizing it with learned potentials"}, "values": {"electron_mass_mₑ": 0.37, "electron_masses_by_direction_mₑ": {"in the ab plane": 0.38, "along c": 0.34}, "electron_density_of_states_mass_mₑ": 0.36, "effective_density_of_conduction_states_at_300_K_per_cm3": 5.4e+18, "conduction_bottom_at": "Γ", "distance_to_the_next_conduction_band_eV": 1.27, "hole_mass_mₑ": 3.9, "hole_masses_by_direction_mₑ": {"in the ab plane": 3.6, "along c": 4.5}, "hole_density_of_states_mass_mₑ": 6.5, "effective_density_of_valence_states_at_300_K_per_cm3": 4.1e+20, "valence_top_at": "Γ", "distance_to_the_next_valence_band_eV": 0.0}, "ground_state": {"method": "r²SCAN", "program": "dft", "energy_above_hull_meV_per_atom": 0, "magnetic_order": "none"}, "notes_on_the_results": {"notes": ["Two bands meet at the valence top, to within 5 meV."]}, "run_times": {"this_property": ["r²SCAN single point with band energies, 6 runs (28 atoms, 32 k-points): from 17 s (bands at 27 k-points) to 62 s (bands at 320 k-points) on 16 vCPUs (Intel Xeon), summing to 3.6 min.", "r²SCAN single point with band energies (28 atoms, 32 k-points, bands at 1 k-point): 22 s on 4 vCPUs (Intel Xeon).", "BoltzTraP2, band interpolation and Boltzmann transport (28 atoms, 12 bands, 282 irreducible k-points): 10 s on 4 vCPUs (AMD EPYC).", "Together these used 60 vCPU-minutes."]}}